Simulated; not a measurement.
{"property": "nucleation of a metal on a surface: a small cluster, flat against heaped", "metal": "Sn", "atoms": 2, "substrate": "TiN(111), with a full layer of O in the places of the next N", "series": ["Sn clusters on TiN(111), with a full layer of O in the places of the next N, by the number of atoms", "Clusters of 2 atoms on TiN(111), with a full layer of O in the places of the next N, by the metal", "Clusters of 2 Sn atoms, by the substrate"], "slab": "The slab was cut from the bulk crystal, with 7 atomic layers, of which 4 are Ti. The lowest 3 are held at the bulk's places. A held layer of O covers its back. Its cell has 108 atoms. The full, ordered layer is an idealised ending.", "method": "Plane-wave PAW DFT, with a dipole correction, a 3×3 k-mesh and 0.15 eV of Gaussian smearing, from which the energies are extrapolated to none. r²SCAN+rVV10 (cutoff 570 eV) chose the structures. RPBE (510 eV) and PBEsol (510 eV) relaxed those again wherever they give a value, with no wider search. All are on r²SCAN+rVV10's lattice. In the DFT code each final energy had a search for lower electronic states with collinear spins, which doesn't try every magnetic order. There is no spin–orbit, zero-point or thermal term, and no vibrations were calculated. The free atom is in each method's lowest state, which needn't be the real atom's.", "search": "The learned potentials PET-MAD-S v1.6.0 and PET-OMat-S v1.0.0 (with D3) and a third one relaxed 350 random, grown and altered starts, and any that split or came within 4.3 Å of its periodic image was dropped. r²SCAN+rVV10 at 450 eV on a 2×2 k-mesh shifted off Γ began to relax 16 of their low structures, and went on with 8, of which 3 had the full settings. A potential also chose some of the relaxations' steps, but every structure here ends on DFT's own forces (at most 0.06 eV/Å, or 0.08 in the other relaxed methods).", "definitions": "A cluster is heaped if an atom sits on top of others, or stands over 1.2 Å above one and clearly further from the slab, so an upright one counts. Any other is called flat, and can be tilted, puckered or even three-dimensional. Either may be a saddle. One under which a bond of the slab has parted counts apart, as reacted. Reactions, alloying and defects weren't searched for. But for their difference, the energies are of the lower of flat and heaped, and a positive binding is a gain.", "known_errors": "This method missed our own marks against measurements. In r²SCAN+rVV10, dimers' binding on metals had a median error of 47% (0.09 eV; always guessing the measured median gives 34%), too strong in 6 of 14, with the right sign in 10 of 11 changes over 0.1 eV. Lone atoms' binding, nearly all on metals, had a median error of 26% (0.53 eV; always guessing the measured median gives 15%), too strong in 21 of 26, with the right sign in 48 of 62 changes over 0.1 eV. Whether the flat cluster of six is the lower gave the observed wetting in 50 of 59 pairs, and wrongly said 'wets' in 9 and 'does not wet' in 0, while guessing that metals alone are wetted gets 50. No nitride, silica or passivated face was among these. A search of twice the effort from another seed, on 25 random pairs of this sort, ended over 0.1 eV lower for 8 of 129 structures and as much higher for 1 (by at most 1.2 eV, or 11% of that one's binding against free atoms). It found 6 forms that the first hadn't, and missed 3. With a denser mesh (and a metal one layer thicker) or a wider sheet, the binding per atom of 12 clusters of four against free atoms moved by at most 0.09 eV (2%). Heaped less flat moved by at most 0.11 eV (10% of its mean size), but for one case whose new search missed the lowest heap, by 2.0 eV.", "doubts": ["Some of these results are doubtful; see the notes after them."], "energies_eV": {"heaped less flat, for the whole cluster (positive if flat is lower)": {"r²SCAN+rVV10": 1.33, "PBEsol": 1.55}, "binding per atom, against lone adatoms": {"r²SCAN+rVV10": -0.38, "PBEsol": -0.36}, "binding of the last atom, against a lone adatom": {"r²SCAN+rVV10": -0.76, "PBEsol": -0.73}, "binding per atom, against free atoms": {"r²SCAN+rVV10": 2.6, "PBEsol": 2.83}}, "agreement_on_the_sign": {"heaped less flat, for the whole cluster (positive if flat is lower)": "all 2 methods agree", "binding per atom, against lone adatoms": "all 2 methods agree"}, "changes_of_form": ["In RPBE the flat cluster fell apart.", "Of the heaped structures that r²SCAN+rVV10 followed, 5 became flat. So the one that is given may be barely stable, or a saddle."], "structures_in_r²SCAN+rVV10": {"surface_cell_ang": [[10.35, 0.0], [-5.17, 8.96]], "flat": {"shape": "a line", "raised_atoms": 0, "distances_between_neighbours_ang": [3.76], "each_atom's_nearest_in_the_slab_ang": ["O 2.12, O 2.13, O 2.36", "O 2.12, O 2.12, O 2.28"], "heights_over_the_clean_slab's_highest_atom_but_H_ang": [1.65, 1.61], "largest_move_of_a_slab_atom_but_H_ang": 0.26, "bader_charge_e": 2.73, "atoms'_Hirshfeld_moments_muB": [0.0, 0.0], "moment_of_the_cell_muB": 0.0, "work_function_eV": 3.53, "binding_within_the_cluster_lifted_off_and_frozen_eV": 1.03, "binding_of_that_frozen_cluster_to_the_slab_eV": 4.17, "distance_to_its_periodic_image_ang": 6.6, "atoms_from_its_middle_ang": ["Sn 0.94 -1.63 0.02", "Sn -0.94 1.63 -0.02"], "nearest_slab_atoms_ang": ["O -0.08 2.91 -1.46", "O -2.48 1.52 -1.46", "O 0.05 -2.85 -1.47", "O 2.45 -1.47 -1.47", "O -0.02 0.03 -1.36", "Ti 0.84 -1.45 -2.80", "Ti -1.78 3.09 -2.66", "Ti -1.76 -0.01 -2.66", "Ti 0.89 1.52 -2.66"]}, "heaped": {"shape": "a line", "raised_atoms": 1, "distances_between_neighbours_ang": [2.8], "each_atom's_nearest_in_the_slab_ang": ["O 4.53", "O 2.15, O 2.15, O 2.15"], "heights_over_the_clean_slab's_highest_atom_but_H_ang": [4.38, 1.58], "largest_move_of_a_slab_atom_but_H_ang": 0.19, "bader_charge_e": 1.39, "atoms'_Hirshfeld_moments_muB": [1.5, 0.4], "moment_of_the_cell_muB": 2.0, "work_function_eV": 4.36, "binding_within_the_cluster_lifted_off_and_frozen_eV": 2.55, "binding_of_that_frozen_cluster_to_the_slab_eV": 1.32, "distance_to_its_periodic_image_ang": 10.3, "atoms_from_its_middle_ang": ["Sn 0.00 0.00 1.40", "Sn 0.00 0.00 -1.40"], "nearest_slab_atoms_ang": ["O -1.60 0.00 -2.84", "O 0.80 -1.38 -2.84", "O 0.80 1.39 -2.84", "Ti 1.77 0.00 -4.04", "Ti -0.88 -1.53 -4.04", "Ti -0.88 1.53 -4.04"]}}, "lone_adatom": {"binding_against_the_free_atom_eV": {"r²SCAN+rVV10": 2.98, "RPBE": 2.36, "PBEsol": 3.19}, "in_r²SCAN+rVV10": {"each_atom's_nearest_in_the_slab_ang": ["O 2.17, O 2.17, O 2.17"], "heights_over_the_clean_slab's_highest_atom_but_H_ang": [1.59], "largest_move_of_a_slab_atom_but_H_ang": 0.17, "bader_charge_e": 1.44, "atoms'_Hirshfeld_moments_muB": [0.0], "moment_of_the_cell_muB": 0.0, "work_function_eV": 4.38}}, "free_atom's_unpaired_electrons": {"r²SCAN+rVV10": 2.0, "RPBE": 2.0, "PBEsol": 2.0}, "clean_slab_in_r²SCAN+rVV10": {"work_function_eV": 5.64}, "notes_on_the_results": {"doubts": ["The program questioned the state or energy of the free atom in PBEsol (fractionally_occupied_shell)."]}, "run_times": ["relaxations with a learned potential, and not DFT, 5 runs (109 to 110 atoms): 1 to 16 s each on one shared H100.", "search for a cluster's structures on the learned potential PET-MAD-S v1.6.0, 2 runs (109 to 110 atoms): 168 to 632 s each on 8 vCPUs (AMD EPYC).", "search for a cluster's structures on the learned potential PET-OMat-S v1.0.0, 2 runs (109 to 110 atoms): 98 to 479 s each on 8 vCPUs (AMD EPYC, Intel Xeon).", "r²SCAN+rVV10 points of a first look at a cluster, in the DFT code, 6 runs (109 to 110 atoms): 115 to 324 s each on 8 vCPUs (Intel Xeon).", "r²SCAN+rVV10 points of a first look at a cluster (first steps chosen on PET-MAD-S v1.6.0, corrected to them), in the DFT code, 6 runs (110 atoms): 102 to 178 s each on 8 vCPUs (AMD EPYC, Intel Xeon).", "r²SCAN+rVV10 points of a first look at a cluster (first steps chosen on PET-OMat-S v1.0.0, corrected to them), in the DFT code, 8 runs (109 to 110 atoms): 92 to 368 s each on 8 vCPUs (AMD EPYC, Intel Xeon).", "r²SCAN+rVV10 points that relax a cluster (first steps chosen on PET-MAD-S v1.6.0, corrected to them), in the DFT code, 2 runs (110 atoms): 309 to 702 s each on 8 vCPUs (AMD EPYC, Intel Xeon).", "r²SCAN+rVV10 points that relax a cluster (first steps chosen on PET-OMat-S v1.0.0, corrected to them), in the DFT code (110 atoms): 265 s on 8 vCPUs (AMD EPYC).", "r²SCAN+rVV10 points that relax a cluster, with the search for lower states, in the DFT code, 2 runs (110 atoms): 353 to 936 s each on 32 vCPUs (AMD EPYC).", "r²SCAN+rVV10 points that relax a cluster, with the search for lower states (first steps chosen on PET-MAD-S v1.6.0, corrected to them), in the DFT code (110 atoms): 736 s on 32 vCPUs (Intel Xeon).", "RPBE points that relax a cluster, with the search for lower states, in the DFT code, 2 runs (110 atoms): 210 to 308 s each on 32 vCPUs (AMD EPYC, Intel Xeon).", "PBEsol points that relax a cluster, with the search for lower states, in the DFT code, 2 runs (110 atoms): 275 to 464 s each on 32 vCPUs (AMD EPYC, Intel Xeon).", "r²SCAN+rVV10 single points of a cluster lifted off its slab, with the search for lower states, in the DFT code, 2 runs (2 atoms): 144 to 532 s each on 8 vCPUs (AMD EPYC 9755, Intel Xeon).", "r²SCAN+rVV10 relaxation of a clean slab (108 atoms): 559 s on 16 vCPUs (AMD EPYC).", "test of whether clusters break a slab's bonds, on the learned potential PET-MAD-S v1.6.0 (112 atoms): 134 s on 4 vCPUs (AMD EPYC).", "test of whether clusters break a slab's bonds, on the learned potential PET-OMat-S v1.0.0 (112 atoms): 81 s on 4 vCPUs (Intel Xeon).", "drawing of a cluster's random starts, 8 runs (109 to 112 atoms): 3 to 6 s each on 4 vCPUs (Intel Xeon).", "r²SCAN+rVV10 points that relax a cluster, with the search for lower states (first steps chosen on PET-OMat-S v1.0.0, corrected to them), in the DFT code, 2 runs (109 atoms): 394 to 492 s each on 32 vCPUs (AMD EPYC).", "RPBE relaxation of a clean slab, 2 runs (108 atoms): 32 to 301 s each on 16 vCPUs (AMD EPYC).", "RPBE points that relax a cluster, with the search for lower states (first steps chosen on PET-OMat-S v1.0.0, corrected to them), in the DFT code (109 atoms): 188 s on 32 vCPUs (AMD EPYC).", "PBEsol relaxation of a clean slab, 2 runs (108 atoms): 33 to 298 s each on 16 vCPUs (AMD EPYC).", "PBEsol points that relax a cluster, with the search for lower states (first steps chosen on PET-OMat-S v1.0.0, corrected to them), in the DFT code (109 atoms): 205 s on 32 vCPUs (AMD EPYC).", "r²SCAN+rVV10 single point of a clean slab, with the search for lower states, in the DFT code (108 atoms): 525 s on 16 vCPUs (AMD EPYC).", "r²SCAN+rVV10 states of a free atom in the DFT code (1 atoms): 113 s on 8 vCPUs (AMD EPYC).", "RPBE single point of a clean slab, with the search for lower states, in the DFT code (108 atoms): 273 s on 16 vCPUs (AMD EPYC).", "RPBE states of a free atom in the DFT code (1 atoms): 86 s on 8 vCPUs (AMD EPYC).", "PBEsol single point of a clean slab, with the search for lower states, in the DFT code (108 atoms): 321 s on 16 vCPUs (AMD EPYC).", "PBEsol states of a free atom in the DFT code (1 atoms): 78 s on 8 vCPUs (AMD EPYC)."]}